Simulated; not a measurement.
{"series": "Paramagnetic pairs with Mg on a site of B in cubic BN, at the charge -1", "what_changes": "its partner (a small v is a vacancy)", "about": "These values are gathered from the members' own records, and the series may have further members that aren't given here. A pair of members is compared in the methods that have both. The methods disagree on it if two put it in opposite orders, each by more than any stated margin, and it's otherwise too close to tell if one is within that margin. Signs are counted likewise. A percentage is null where the mean size is within the margin. Agreement between methods doesn't show that they're right.", "quantities": [{"quantity": "the principal hyperfine coupling of ¹¹B, for the shell and along the axis where it's largest in HSE06, in MHz", "methods_and_checks": ["These are calculated by DFT in VASP, in HSE06, a dielectric-dependent PBE0, r²SCAN and PBEsol, all at HSE06's static structure, with no spin–orbit coupling. Even in the hybrids, a small isotropic part can be off by tens of per cent or more for that reason, as each record's tests on radicals show. Each cell has one k-point. For the same spin density a coupling goes as 1/S. Against measured couplings, HSE06's median error in size was 7% for nuclei other than transition-metal guests' own, which passed our check, and 39% for those, which missed it: d³ and d⁵ ions were too small, and the d⁷ and d⁸ ions of Co, Ni and Cu too large."], "members": [{"member": "Be_B, S = 1/2", "HSE06": -23.4, "DD-PBE0": -22.7, "r²SCAN": -23.9, "PBEsol": -14.4}, {"member": "C_B, S = 1/2", "note": "never the lowest charge", "HSE06": 30.8, "DD-PBE0": 30.6, "r²SCAN": 32.7, "PBEsol": 25.8}, {"member": "C_N, S = 1/2", "HSE06": -26.5, "DD-PBE0": -26.0, "r²SCAN": -30.2, "PBEsol": -20.7}, {"member": "H_i, S = 1/2", "note": "never the lowest charge", "HSE06": 7.0, "DD-PBE0": 7.32, "r²SCAN": 3.62, "PBEsol": 10.8}, {"member": "Mg_B, S = 1/2", "HSE06": -23.1, "DD-PBE0": -22.3, "r²SCAN": -22.7, "PBEsol": -13.4}, {"member": "v_B, S = 1/2", "note": "another state is close", "HSE06": -21.6, "DD-PBE0": -20.8, "r²SCAN": -22.2, "PBEsol": -13.9}, {"member": "v_N, S = 1/2", "HSE06": 327.0, "DD-PBE0": 325.0, "r²SCAN": 371.0, "PBEsol": 282.0}], "agreement": {"margin": 1.0, "all methods": {"on_each_member's_sign": {"agree": 7, "disagree": 0}, "on_each_pair's_order": {"agree": 18, "disagree": 0, "too_close_to_tell": 3}}, "DD-PBE0 against HSE06": {"on_each_member's_sign": {"agree": 7, "disagree": 0}, "on_each_pair's_order": {"agree": 20, "disagree": 0, "too_close_to_tell": 1}, "mean_difference": 0.131, "mean_absolute_difference_as_percent_of_the_mean_size": 1.2, "mean_absolute_difference_in_changes_between_members_as_percent_of_their_mean_size": 0.9}, "r²SCAN against HSE06": {"on_each_member's_sign": {"agree": 7, "disagree": 0}, "on_each_pair's_order": {"agree": 19, "disagree": 0, "too_close_to_tell": 2}, "mean_difference": 5.45, "mean_absolute_difference_as_percent_of_the_mean_size": 11.9, "mean_absolute_difference_in_changes_between_members_as_percent_of_their_mean_size": 12.9}, "PBEsol against HSE06": {"on_each_member's_sign": {"agree": 7, "disagree": 0}, "on_each_pair's_order": {"agree": 18, "disagree": 0, "too_close_to_tell": 3}, "mean_difference": -2.0, "mean_absolute_difference_as_percent_of_the_mean_size": 18.7, "mean_absolute_difference_in_changes_between_members_as_percent_of_their_mean_size": 16.3}}}, {"quantity": "the principal hyperfine coupling of ¹⁴N, for the shell and along the axis where it's largest in HSE06, in MHz", "methods_and_checks": ["These are calculated by DFT in VASP, in HSE06, a dielectric-dependent PBE0, r²SCAN and PBEsol, all at HSE06's static structure, with no spin–orbit coupling. Even in the hybrids, a small isotropic part can be off by tens of per cent or more for that reason, as each record's tests on radicals show. Each cell has one k-point. For the same spin density a coupling goes as 1/S. Against measured couplings, HSE06's median error in size was 7% for nuclei other than transition-metal guests' own, which passed our check, and 39% for those, which missed it: d³ and d⁵ ions were too small, and the d⁷ and d⁸ ions of Co, Ni and Cu too large."], "members": [{"member": "Be_B, S = 1/2", "HSE06": 92.3, "DD-PBE0": 89.7, "r²SCAN": 94.3, "PBEsol": 61.0}, {"member": "C_B, S = 1/2", "note": "never the lowest charge", "HSE06": 92.8, "DD-PBE0": 92.1, "r²SCAN": 93.0, "PBEsol": 82.3}, {"member": "C_N, S = 1/2", "HSE06": 22.4, "DD-PBE0": 22.2, "r²SCAN": 23.9, "PBEsol": 20.9}, {"member": "H_i, S = 1/2", "note": "never the lowest charge", "HSE06": 30.0, "DD-PBE0": 29.9, "r²SCAN": 31.2, "PBEsol": 27.2}, {"member": "Mg_B, S = 1/2", "HSE06": 80.4, "DD-PBE0": 77.8, "r²SCAN": 80.3, "PBEsol": 50.6}, {"member": "v_B, S = 1/2", "note": "another state is close", "HSE06": 110.0, "DD-PBE0": 107.0, "r²SCAN": 111.0, "PBEsol": 73.6}, {"member": "v_N, S = 1/2", "HSE06": 10.1, "DD-PBE0": 10.1, "r²SCAN": 11.2, "PBEsol": 10.1}], "agreement": {"margin": 1.0, "all methods": {"on_each_member's_sign": {"agree": 7, "disagree": 0}, "on_each_pair's_order": {"agree": 19, "disagree": 2}}, "DD-PBE0 against HSE06": {"on_each_member's_sign": {"agree": 7, "disagree": 0}, "on_each_pair's_order": {"agree": 20, "disagree": 0, "too_close_to_tell": 1}, "mean_difference": -1.31, "mean_absolute_difference_as_percent_of_the_mean_size": 2.1, "mean_absolute_difference_in_changes_between_members_as_percent_of_their_mean_size": 3.3}, "r²SCAN against HSE06": {"on_each_member's_sign": {"agree": 7, "disagree": 0}, "on_each_pair's_order": {"agree": 20, "disagree": 0, "too_close_to_tell": 1}, "mean_difference": 0.986, "mean_absolute_difference_as_percent_of_the_mean_size": 1.6, "mean_absolute_difference_in_changes_between_members_as_percent_of_their_mean_size": 1.8}, "PBEsol against HSE06": {"on_each_member's_sign": {"agree": 7, "disagree": 0}, "on_each_pair's_order": {"agree": 19, "disagree": 1, "too_close_to_tell": 1}, "mean_difference": -16.0, "mean_absolute_difference_as_percent_of_the_mean_size": 25.6, "mean_absolute_difference_in_changes_between_members_as_percent_of_their_mean_size": 38.9}}}]}